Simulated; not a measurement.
{"title": "A molecule breaks one of its bonds on a bare surface (the etchant: SF₆; the surface: bare Ti(0001))", "sort": "a molecule breaks one of its bonds on a bare surface", "series": [{"series": "A molecule breaks one of its bonds on a bare surface (the surface: bare Ti(0001))", "what_changes": "the etchant", "here": "SF₆"}, {"series": "A molecule breaks one of its bonds on a bare surface (the etchant: SF₆)", "what_changes": "the surface and its site", "here": "bare Ti(0001)"}], "method": "The structures were to be converged with r²SCAN+rVV10 on a slab, in the DFT code, after any search for them with a learned potential.", "no_result": "The search hadn't ended after 153 DFT calculations. Nor did the potential find a product that holds together.", "run_times": ["search for the step's paths with the learned potential PET-MAD and D3(BJ) (71 atoms): 2,633 s on 16 vCPUs (AMD EPYC).", "starts for a second search with the learned potential PET-MAD and D3(BJ) (71 atoms): 305 s on 8 vCPUs (AMD EPYC).", "searches for saddles and their ends with a learned potential, and not DFT (71 atoms): 163 s on one shared H100.", "single points on a second search's paths with the learned potential PET-MAD and D3(BJ) (71 atoms): 37 s on 4 vCPUs (AMD EPYC).", "r²SCAN+rVV10 relaxation, with the learned potential PET-MAD choosing the steps, 3 runs (64 to 71 atoms): 450 to 2,520 s each on 32 vCPUs (Intel Xeon).", "r²SCAN+rVV10 single point, with a search for lower electronic states, 3 runs (64 to 71 atoms): 416 to 714 s each on 32 vCPUs (AMD EPYC 9755, Intel Xeon).", "r²SCAN+rVV10 relaxation of a molecule in the DFT code, with the learned potential PET-MAD choosing the steps (7 atoms): 19 s on 8 vCPUs (AMD EPYC).", "r²SCAN+rVV10 single point of a molecule in the DFT code, with a search for lower electronic states (7 atoms): 17 s on 8 vCPUs (AMD EPYC).", "r²SCAN+rVV10 search for saddles and their ends in the DFT code, with the learned potential PET-MAD choosing the steps (71 atoms): 54,871 s on 32 vCPUs (Intel Xeon).", "search for the lowest product with the learned potential PET-MAD and D3(BJ) (71 atoms): 339 s on 16 vCPUs (AMD EPYC)."]}